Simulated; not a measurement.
{"formula": "Y2Sn3", "space_group": "P-1", "property": "orbital make-up of the electronic states", "method": {"name": "r²SCAN, with Löwdin's projections of the states", "program": "our DFT code", "known_error": "In our tests on 61 crystals, our DFT code and VASP agreed within 0.05 eV on a centre and 1 point on a share nine times in ten, but another choice of orbitals often changes a share by 10 to 60% of itself, and typically moves a centre by 0.1 eV, or by 0.3 for an early metal's d and 0.7 for a metal's p."}, "notes": ["Our DFT code projects the states on free atoms' orbitals, made orthogonal by Löwdin's method, and our own script averages over energy, so counts and shares are approximate.", "A shell's centre is the mean energy of the middle 80% of its filled states, over all its element's atoms, and its marks are the means around their 10% and 90% points. Its count includes its share of the bonds, so a formally empty shell has one too.", "Energies are from the Fermi level, and states are counted down to −17 eV. A shell may have gaps between its marks, so its centre is a mean and needn't be a level. Weight in a distant band can pull a mark far out, and the centre too.", "Densities of states are of both spins, and are converged to about 5%, except beside narrow peaks and in dips. Those at the Fermi level are averaged over about 0.1 eV, so beside a steep edge they take in its tail.", "The rest of the states lies in shells that aren't named, such as most elements' outer s, or in no orbital, as between the atoms. Most metals' empty p shells aren't projected on, so their neighbours' counts and shares take in part of that weight.", "The d shell of Y is wide enough to take in part of the neighbours' states, so its weight in the filled states and at the Fermi level can be too high.", "These states are calculated without spin–orbit coupling, which would split Sn 5p."], "structure": {"cell": {"a": 6.281, "b": 8.38, "c": 10.979, "alpha": 107.74, "beta": 96.97, "gamma": 100.6}, "sites": [["Y", "2i", 0.0382, 0.2474, 0.4365], ["Y", "2i", 0.1283, 0.2497, 0.8851], ["Y", "2i", 0.3317, 0.5329, 0.2474], ["Y", "2i", 0.4451, 0.0732, 0.1628], ["Sn", "2i", 0.0434, 0.852, 0.8816], ["Sn", "2i", 0.1736, 0.5284, 0.7222], ["Sn", "2i", 0.2198, 0.9066, 0.3618], ["Sn", "2i", 0.3217, 0.1034, 0.6405], ["Sn", "2i", 0.3554, 0.6647, 0.0037], ["Sn", "2i", 0.4392, 0.6688, 0.5551]], "relaxed_in": "r²SCAN", "starting_structure": "a guess, made by putting other elements into another crystal's structure, and relaxing or resizing it with learned potentials"}, "values": {"filled_shells": {"Y 4d": {"electrons_per_atom": 2.2, "centre_eV": -2.26, "lower_mark_eV": -6.9, "upper_mark_eV": -0.4}, "Sn 5s": {"electrons_per_atom": 1.4, "centre_eV": -7.53, "lower_mark_eV": -9.8, "upper_mark_eV": -3.6}, "Sn 5p": {"electrons_per_atom": 2.8, "centre_eV": -2.76, "lower_mark_eV": -6.6, "upper_mark_eV": -0.9}}, "states_at_the_fermi_level_per_eV_per_atom": 0.47, "mean_states_per_eV_per_atom_in_ranges_from_the_fermi_level": {"−1.5 to 0 eV": 0.5, "−0.3 to 0 eV": 0.41, "0 to 0.3 eV": 0.45, "0 to 1.5 eV": 0.52}, "shares_at_the_fermi_level_percent": {"Y 4d": 57, "Sn 5p": 34, "Sn 5s": 4, "the rest": 5}, "states_at_the_fermi_level_per_eV_per_atom_of_its_element": {"Y 4d": 0.67, "Sn 5s": 0.032, "Sn 5p": 0.27}}, "ground_state": {"method": "r²SCAN", "program": "our DFT code", "energy_above_hull_meV_per_atom": 34, "magnetic_order": "none"}, "notes_on_the_results": {"notes": ["Within 1.5 eV of the Fermi level the density of states, per eV and atom and averaged over about 0.1 eV, is highest (0.79) at the upper end of that range. Within 1.5 eV of the Fermi level it is lowest (0.33) at +0.40 eV."]}, "run_times": {"this_property": ["Our DFT code, r²SCAN single point with density of states (20 atoms, 120 k-points, 693-point k-mesh for the density of states): 3.9 min on 16 vCPUs (Intel Xeon)."]}}